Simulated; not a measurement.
{"property": "segregation of a dopant, solute or vacancy to a planar fault", "host": "RuAl", "host_structure": "B2", "fault": "antiphase boundary on (1 1 0), with a shift of 1/2[1 -1 1]", "guest": "Pd on a site of Al", "series": ["Guests on sites of Al at the antiphase boundary on (1 1 0), with a shift of 1/2[1 -1 1] in B2 RuAl"], "definition": "A segregation energy is that of the cell with the guest at a site, less that with it at the reference, 11.6 Å from the fault's middle. A negative one means that the fault binds the guest. As the clean fault relaxed, its two sides moved 0.6 Å sideways from the ideal structure's.", "method": "r²SCAN, with plane waves and PAW, in a fixed periodic cell of 132 sites, in which the faults lie 23 Å apart and the guest 8.4 Å from its images. The learned potential PET-MAD, which knows no charge, relaxed 15 starts, with the guest or its neighbours pushed off each site. r²SCAN relaxed every atom, from each ideal site and from a form off it, keeping each start's symmetry. The plane waves faded out smoothly about a cutoff of 450 eV, with Gaussian smearing of 0.2 eV, and energies are taken to zero width. It was relaxed on 3×3×1 k-points, and its energy is on 9×8×2. The DFT code's search for lower electronic states ran on each final structure, on the coarser mesh, and included magnetic ones. PBEsol and RPBE repeated the main sites as single points on r²SCAN's structures, at 360 and 360 eV. The structures were scaled by 0.998 for PBEsol and 1.013 for RPBE, which brings the pure host to that functional's own volume. There is no spin–orbit coupling, and no vibration or temperature. Neighbours are listed out to 3.15 Å, or to 1.22 times the nearest one's distance if that is more.", "known_errors": "These segregation energies haven't been checked against measurements. Wider or longer cells, or denser k-meshes, moved the energies of ten substitutional solutes in nonmagnetic elemental metals by 0.005 eV (5%) on average, and at most by 0.02. Larger cells weren't tried in compounds. A search with three times the starts and no symmetry changed one of 13 cases drawn at random, none of them an interstitial, by over 0.01 eV. That was Ni in TiN, by 0.06, which can leave its site in several directions. A metal's expansion is an estimate, corrected by the finer mesh's stress and a guessed stiffness, and can differ by 0.05 Å from its relaxed structure's.", "segregation_energy_on_the_site_nearest_the_fault's_middle_eV": {"r2SCAN": -0.55, "PBEsol": -0.478, "RPBE": -0.476}, "agreement": "The methods agree on the sign. They span 0.074, or 15% of their mean size.", "sites": [{"height_ang": -1.13, "segregation_energy_eV": {"r2SCAN": -0.55, "PBEsol": -0.478, "RPBE": -0.476}, "r2SCAN": {"without_the_guest": {"neighbours_ang": "2 Ru at 2.525, 2 Ru at 2.578, 2 Ru at 2.598, 1 Ru at 2.761, 2 Al at 2.876, 1 Al at 2.922, 1 Al at 2.974, 2 Al at 2.983"}, "neighbours_ang": "1 Al at 2.609, 1 Al at 2.614, 2 Ru at 2.617, 2 Ru at 2.654, 1 Ru at 2.661, 2 Ru at 2.708, 2 Al at 2.989, 1 Ru at 3.124, 1 Al at 3.143", "move_off_the_site_ang": 0.32, "bader_charge_e": -0.68, "segregation_on_the_coarser_mesh_eV": -0.531}}, {"height_ang": -3.19, "segregation_energy_eV": {"r2SCAN": 0.02, "PBEsol": -0.004, "RPBE": -0.014}, "r2SCAN": {"without_the_guest": {"neighbours_ang": "2 Ru at 2.574, 4 Ru at 2.583, 2 Ru at 2.670, 1 Al at 2.922, 1 Al at 2.965, 2 Al at 2.976, 2 Al at 2.983"}, "neighbours_ang": "6 Ru at 2.605, 2 Ru at 2.686, 1 Al at 2.904, 1 Al at 2.935, 2 Al at 2.986, 2 Al at 2.999", "move_off_the_site_ang": 0.03, "segregation_on_the_coarser_mesh_eV": 0.03}}, {"height_ang": -5.28, "segregation_energy_eV": {"r2SCAN": 0.041}, "r2SCAN": {"without_the_guest": {"neighbours_ang": "4 Ru at 2.583, 4 Ru at 2.588, 1 Al at 2.965, 2 Al at 2.979, 3 Al at 2.984"}, "neighbours_ang": "5 Ru at 2.601, 1 Ru at 2.604, 2 Ru at 2.624, 4 Al at 2.977, 1 Al at 2.979, 1 Al at 2.984", "move_off_the_site_ang": 0.02, "segregation_on_the_coarser_mesh_eV": 0.017}}, {"height_ang": -9.5, "segregation_energy_eV": {"r2SCAN": -0.005}, "r2SCAN": {"without_the_guest": {"neighbours_ang": "8 Ru at 2.583, 4 Al at 2.983, 2 Al at 2.987"}, "neighbours_ang": "5 Ru at 2.605, 3 Ru at 2.610, 3 Al at 2.979, 3 Al at 2.983", "move_off_the_site_ang": 0.0, "segregation_on_the_coarser_mesh_eV": -0.02}}, {"height_ang": -11.61, "role": "the reference", "stands_at_eV": 0.0, "r2SCAN": {"without_the_guest": {"neighbours_ang": "8 Ru at 2.584, 6 Al at 2.982"}, "neighbours_ang": "4 Ru at 2.604, 4 Ru at 2.610, 6 Al at 2.979", "move_off_the_site_ang": 0.0}}], "relaxation_volume_at_the_reference_from_the_cell's_pressure_r2SCAN_ang3": 2.6, "clean_fault_r2SCAN": {"energy_mJ_per_m2": 610, "expansion_along_the_normal_ang": 0.17, "volume_for_each_site_ang3": 13.37}, "perfect_crystal_r2SCAN": {"space_group": "Pm-3m (221)", "unstrained_cell_to_which_the_indices_refer": {"a_ang": 2.983, "b_ang": 2.983, "c_ang": 2.983, "alpha": 90.0, "beta": 90.0, "gamma": 90.0}, "bulk_modulus_at_fixed_shape_and_sites_GPa": 220}, "structures_r2SCAN": {"about": "The atoms are those nearest the guest, in Å from it, with z along the fault's normal.", "cell_ang": [[0.0, 8.438, 0.0], [-8.95, 0.0, 0.0], [-1.492, 0.559, 23.374]], "at_a_height_of_-1.13_ang": ["Pd 0.000 0.000 0.000", "Al 1.484 0.368 2.114", "Al -1.495 0.369 2.113", "Ru 1.537 2.105 -0.213", "Ru -1.540 2.107 -0.212", "Ru 1.479 -2.195 -0.163", "Ru -1.484 -2.197 -0.165", "Ru -0.005 -1.766 1.991", "Ru 1.453 -0.078 -2.282", "Ru -1.455 -0.079 -2.283", "Al 2.975 -0.059 -0.288", "Al -2.974 -0.056 -0.288", "Ru -0.003 2.480 1.899", "Al -0.002 2.040 -2.391", "Al -0.001 -2.214 -2.377", "Ru 2.975 -1.714 1.944", "Ru -2.985 -1.715 1.943", "Ru -0.006 0.399 4.144", "Al 0.000 4.168 -0.310", "Ru 2.968 2.494 1.924", "Al -2.998 2.017 -2.399", "Ru -2.979 2.495 1.926", "Al 2.997 2.019 -2.399", "Al 2.982 -2.188 -2.380", "Al -2.984 -2.187 -2.381", "Al 0.000 -0.087 -4.449", "Al 1.472 -3.848 2.086", "Al -1.483 -3.848 2.087", "Al 1.486 -1.712 4.171", "Al -1.498 -1.713 4.170"], "at_the_reference": ["Pd 0.000 0.000 0.000", "Ru 1.507 -2.123 0.000", "Ru 1.507 2.123 0.002", "Ru -1.507 -2.123 -0.002", "Ru -1.507 2.123 0.000", "Ru -1.507 -0.002 2.130", "Ru 1.507 0.002 -2.130", "Ru 1.511 -0.002 2.130", "Ru -1.511 0.003 -2.130", "Al 2.977 -0.001 0.001", "Al -2.977 0.001 -0.001", "Al -0.001 -2.108 -2.105", "Al 0.001 2.108 2.105", "Al 0.001 -2.112 2.104", "Al -0.001 2.112 -2.104", "Al 0.000 4.219 0.000", "Al 2.989 -2.111 -2.111", "Al 2.987 2.114 -2.111", "Al -2.987 -2.114 2.111", "Al -2.989 2.111 2.111", "Al 2.992 2.110 2.112", "Al -2.992 -2.110 -2.112", "Al 2.990 -2.114 2.111", "Al -2.990 2.114 -2.111", "Al 0.002 -0.001 4.231", "Al -0.002 0.001 -4.231"]}, "run_times": ["r²SCAN relaxation of the perfect crystal, in the DFT code (2 atoms): 15 s on 8 vCPUs (AMD EPYC).", "a search of a boundary's structures on the learned potential PET-MAD (22 atoms): 35 s on 16 vCPUs (Intel Xeon).", "r²SCAN relaxation of a fault, with single points of it and of the perfect crystal, in the DFT code (22 atoms): 581 s on 16 vCPUs (AMD EPYC).", "a search of a guest's sites and forms on the learned potential PET-MAD (132 atoms): 33 s on 16 vCPUs (Intel Xeon).", "r²SCAN runs of the wide cell without a guest, in the DFT code, 2 runs (132 atoms): 456 to 460 s each on 16 vCPUs (AMD EPYC, Intel Xeon).", "r²SCAN relaxation and single point of a guest at one site, in the DFT code, 10 runs (132 atoms): 1,185 to 1,671 s each on 16 vCPUs (AMD EPYC, Intel Xeon).", "PBEsol search for the perfect crystal's volume, in the DFT code (2 atoms): 6 s on 8 vCPUs (AMD EPYC).", "PBEsol single points on r²SCAN's structures, in the DFT code, 3 runs (132 atoms): 582 to 745 s each on 16 vCPUs (Intel Xeon).", "RPBE search for the perfect crystal's volume, in the DFT code (2 atoms): 9 s on 8 vCPUs (AMD EPYC).", "RPBE single points on r²SCAN's structures, in the DFT code, 3 runs (132 atoms): 575 to 1,289 s each on 16 vCPUs (AMD EPYC, Intel Xeon)."]}